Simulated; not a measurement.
{"formula": "Tl2GaF5", "space_group": "Cmcm", "property": "orbital make-up of the electronic states", "method": {"name": "r²SCAN, with Löwdin's projections of the states", "program": "our DFT code", "known_error": "In our tests on 61 crystals, our DFT code and VASP agreed within 0.05 eV on a centre and 1 point on a share nine times in ten, but another choice of orbitals often changes a share by 10 to 60% of itself, and typically moves a centre by 0.1 eV, or by 0.3 for an early metal's d and 0.7 for a metal's p."}, "notes": ["Our DFT code projects the states on free atoms' orbitals, made orthogonal by Löwdin's method, and our own script averages over energy, so counts and shares are approximate.", "A shell's centre is the mean energy of the middle 80% of its filled states, over all its element's atoms, and its marks are the means around their 10% and 90% points. Its count includes its share of the bonds, so a formally empty shell has one too.", "What a shell has below the lowest energy that is counted, as in the 2s bands of N, O and F, is left out, so its count can be short.", "Energies are from the valence-band top, and states are counted down to −12 eV, or −17 for Tl 6s and Ga 4s. A shell may have gaps between its marks, so its centre is a mean and needn't be a level. Weight in a distant band can pull a mark far out, and the centre too.", "The shares of the highest filled and the lowest empty state are means over any states that are degenerate with them. Those within 0.3 eV can differ, since a flatter band nearby can outweigh that state.", "The rest of the states lies in shells that aren't named, such as most elements' outer s, or in no orbital, as between the atoms.", "These states are calculated without spin–orbit coupling, which would split Tl 6p.", "The remaining notes are on the crystal's structure and ground state.", "Without spin–orbit coupling, the gap in r²SCAN of a halide of Tl or Pb is typically about 10% too narrow.", "With spin–orbit coupling a gap in r²SCAN is usually too narrow, so it needn't be nearer the real one than the gap without."], "structure": {"cell": {"a": 8.872, "b": 8.804, "c": 7.735}, "sites": [["Tl", "8g", 0.2491, 0.2603, 0.25], ["Ga", "4a", 0, 0, 0], ["F", "4c", 0, 0.0317, 0.25], ["F", "8e", 0.211, 0, 0], ["F", "8f", 0, 0.2106, 0.5332]], "relaxed_in": "r²SCAN", "starting_structure": "a guess, made by putting other elements into another crystal's structure, and relaxing or resizing it with learned potentials"}, "values": {"filled_shells": {"Tl 6s": {"electrons_per_atom": 1.9, "centre_eV": -1.76, "lower_mark_eV": -4.2, "upper_mark_eV": -0.3}, "Tl 6p": {"electrons_per_atom": 0.4, "centre_eV": -2.75, "lower_mark_eV": -4.0, "upper_mark_eV": -1.2}, "Ga 4s": {"electrons_per_atom": 0.4, "centre_eV": -6.08, "lower_mark_eV": -6.7, "upper_mark_eV": -4.1}, "Ga 4p": {"electrons_per_atom": 0.6, "centre_eV": -4.19, "lower_mark_eV": -5.8, "upper_mark_eV": -3.2}, "F 2p": {"electrons_per_atom": 5.6, "centre_eV": -2.65, "lower_mark_eV": -4.7, "upper_mark_eV": -1.4}}, "shares_within_0.3_eV_of_the_valence_band_top_percent": {"Tl 6s": 55, "F 2p": 43, "Tl 6p": 1, "the rest": 1}, "shares_within_0.3_eV_of_the_conduction_band_bottom_percent": {"Tl 6p": 87, "F 2p": 6, "Tl 6s": 1, "the rest": 6}, "shares_of_the_highest_filled_state_percent": {"Tl 6s": 58, "F 2p": 41, "the rest": 1}, "shares_of_the_lowest_empty_state_percent": {"Tl 6p": 87, "F 2p": 7, "the rest": 6}}, "ground_state": {"method": "r²SCAN", "program": "our DFT code", "energy_above_hull_meV_per_atom": 12, "magnetic_order": "none"}, "run_times": {"this_property": ["Our DFT code, r²SCAN single point with density of states (16 atoms, 4×4×4 k-mesh, 567-point k-mesh for the density of states): 46 s on 16 vCPUs (Intel Xeon)."]}}